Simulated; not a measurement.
{"series": "Thermal ALD from [RhCl(CO)2]2 and AlH3(N(CH3)3)", "what_changes": "the film or its face", "about": "These values are gathered from the members' own records, and the series may have further members that aren't given here. A pair of members is compared in the methods that have both. The methods disagree on it if two put it in opposite orders, each by more than any stated margin, and it's otherwise too close to tell if one is within that margin. Signs are counted likewise. A percentage is null where the mean size is within the margin. Agreement between methods doesn't show that they're right.", "quantities": [{"quantity": "the lowest temperature at which the film grows, limited or not, in K", "methods_and_checks": ["Our own mean-field simulations of thermal ALD on one face of the film, every 25 °C from 50 to 650 °C, with rate constants from plane-wave DFT: rev-vdW-DF2's structures and vibrations, and each functional's single points. Doses are 10 Pa of the precursor for 2 s and 100 Pa of each co-reactant for 10 s. optB88-vdW is close kin to rev-vdW-DF2, and RPBE has no dispersion, which can give a molecule a false barrier to landing. The model has only the film's own surface and buries free carbon only where a quantity says so, so it can miss the decomposition that ends a real window. It assumes that by-products never return, so that an uphill cycle can run, that a dose of Si or B limits itself, and that just one layer of a compound film can react in a cycle, and mixes freely. It also assumes that H and a co-reactant's own species don't crowd the precursor's, though in DFT's layers they do. Many windows rest on that, so a note gives rev-vdW-DF2's value with shared crowding where it differs. Each cycle has its own list of steps, whose choice can change a carbon-bearing precursor's growth hundreds of times, and decide whether there is any. A full layer can jam, since a step's products need their whole size in it, which can give a false lack of growth. Growth can be very sensitive to those sizes: making one residue 7% smaller cut one cycle's a hundredfold, and giving fragments that differ only in H their own sizes, in place of one, moved some onsets by over 200 K, in several functionals alike. Growth counts as the film's where it's near its composition, the precursor doesn't go on depositing with its residues, and no one foreign solid stays favoured, with over one atom a nm² of its foreign elements on the face, through all the doses (in unlimited growth, the precursor's) of the last cycle, or of most of the last ones where they swing. One usually is after some dose, so a real film may be impure. Growth doesn't count as self-limited where a longer dose of the precursor, or of a co-reactant with Al or Zn, was found to raise the deposit steeply, to several layers. All four functionals put every checked deposition from a halide, a carbonyl or RuO4 too far uphill, by about half of its enthalpy's mean size, so a lack of growth, or etching, may be false even where they agree. This model missed our pass mark against published processes (70% of each outcome right, and temperatures within 50 K, better than guessing their median and 75% in order). So did an earlier version, whose cases guided its changes. It ran at its own doses, on flat faces, and is fitted to no case, but wasn't built blind to any. Growth counted, self-limited or not, at any temperature that the paper tried, unless one foreign solid stayed favoured. The figures are rev-vdW-DF2's. Its new cases are too few for a pass. Of 6 processes that grew the metal, it grew it in 3, but all of those are just old cases with one more dose. In 6 that grew an oxide or a nitride, it grew no metal, but nothing else either. For 7 precursors, its temperatures of decomposition were a mean 219 K from the published ones (42% of the absolute temperature; +162 K with its sign), or 120 K (23%; +40 K) if their carbon can become graphite, against 85 K for guessing their median. Many of the published ones are only upper bounds, and one is disputed. On the old cases, which are no test of the changes, it grew the metal in 19 of the 24 that did (RPBE in 4, and rev-vdW-DF2 in 2 if every adsorbate crowds every other), and wrongly in 3 of the 11 that didn't. It was off by 78 K (16%; +58 K) in 18 lowest reported temperatures of growth, against 47 K for guessing, and by 267 K (50%; +255 K) in 8 of decomposition, or 126 K (24%; +37 K) with graphite, against 86 K. Temperatures outside 50 to 650 °C count as those ends, and without graphite 9 of the 15 precursors didn't decompose below 650 °C. Most of the processes that grew the metal burn the ligands of Ru, Rh or Ir, and none confirms the model's growth from a chloride, or of a silicide or an aluminide. The model also missed our pass mark on published processes for Co, Cu, Ni, Pt, W and four nitrides, with no silicide or aluminide among them. They were listed beforehand, but the model was then changed after runs on closely related cycles, and a few weren't calculated. In rev-vdW-DF2 it grew the metal in 13 of 15 that did (7 if every adsorbate crowds every other, and 4 in RPBE), though two of those were only a Cu precursor's own decomposition. The count stayed at 13 until more of nitrogen's steps were added, which made it 14, but that came after these results had been seen, so the gain is no test. It grew the metal in just 2 of 12 more that had been set aside as poorer tests. It grew a conducting nitride in 2 of 10 that did, and only from 450 °C. Of 28 that gave an oxide, another nitride or nothing, it wrongly grew the conductor in 11 (4 with that crowding), and nothing in 14. With O₂ or O₃ as the only co-reactant, all 12 processes of Co, Cu, Ni and W really gave oxides, but it gave the metal in 7. It was off by a mean 122 K (23% of the absolute temperature; +89 K with its sign) in 11 lowest reported temperatures of growth, most of all on the nitrides, against 79 K for guessing their median. In 11 temperatures of decomposition, many only bounds and none on Cu or Ni, it was off by 264 K (51%; +264 K), or 135 K (26%; +84 K) with graphite, against 66 K. Those figures count as 650 °C the 2 that didn't grow below that, and the 7 that didn't decompose (1 with graphite)."], "members": [{"member": "Rh(111)", "note": "None up to 923 K in rev-vdW-DF2, r²SCAN+rVV10 and optB88-vdW. The cycles already deposit from 398 K in r²SCAN+rVV10 (solid RhAl) and 348 K in RPBE (solid RhAl), and only the favouring of that solid keeps this from counting. How much of it would form wasn't calculated. The precursor's carbon has no sink in the model's main runs, so any that stays shuts the face, and limits the growth by assumption. A lack of deposition by the precursor alone, or a window's upper end, is therefore no sign that it's stable. In the other limit, if its carbon can also become graphite with no barrier, which may be too easy, the precursor alone first goes on depositing at 250 °C in rev-vdW-DF2. Only bare C atoms and chains become graphite, so any other fragments can jam the face, and delay that by over 100 K. AlCl or RhCl3 (which is assumed to be as volatile as RhI3) leaves as fast as its vapour pressure in the model allows at 175 to 225 and 475 to 650 °C in rev-vdW-DF2; 275 to 375 and 550 to 650 °C in r²SCAN+rVV10; 150 to 225 and 525 to 650 °C in optB88-vdW. That rate is an upper bound, and the pressure can be several powers of ten off, so any etching, onset or end of growth there is unsure. At 175 to 200 °C in rev-vdW-DF2; 300 to 325 °C in r²SCAN+rVV10; 175 °C in optB88-vdW the cycles don't settle, but swing, and their mean is given. Such swings need the model's uniform layer, and may not be real. Near or below the simulated amounts of AlCl*, DFT's layers rebuild the face or react, so their saturation is unsure, and a real face may go on reacting.", "RPBE": 423.0}, {"member": "RhAl(110)", "note": "None up to 923 K in optB88-vdW. With shared crowding, none. The cycles already deposit from 323 K in rev-vdW-DF2 (solid AlCl3), 323 K in optB88-vdW (solid AlCl3) and 323 K in RPBE (solid AlCl3), and only the favouring of that solid keeps this from counting. How much of it would form wasn't calculated. Any metal from the precursor by itself grows at this compound face's rates, though it would soon cover the face, so such growth may be false. The precursor's carbon has no sink in the model's main runs, so any that stays shuts the face, and limits the growth by assumption. A lack of deposition by the precursor alone, or a window's upper end, is therefore no sign that it's stable. In the other limit, if its carbon can also become graphite with no barrier, which may be too easy, the precursor alone first goes on depositing at 250 °C in rev-vdW-DF2. Only bare C atoms and chains become graphite, so any other fragments can jam the face, and delay that by over 100 K. AlCl3 or RhCl3 (which is assumed to be as volatile as RhI3) leaves as fast as its vapour pressure in the model allows at 475 to 575 °C in rev-vdW-DF2; 550 to 650 °C in r²SCAN+rVV10; 50 and 525 to 600 °C in optB88-vdW. That rate is an upper bound, and the pressure can be several powers of ten off, so any etching, onset or end of growth there is unsure. At 50 °C in rev-vdW-DF2; 100 to 175 °C in r²SCAN+rVV10; 75 to 100 °C in optB88-vdW the cycles don't settle, but swing, and their mean is given. Such swings need the model's uniform layer, and may not be real. In rev-vdW-DF2 at 150 to 400 °C a dose converts or removes nearly all of the main solid in the one layer within reach, so with a deeper reach it might go on.", "rev-vdW-DF2": 348.0, "r²SCAN+rVV10": 398.0, "RPBE": 348.0}]}, {"quantity": "the lowest temperature at which the precursor by itself goes on depositing its metal, or a carbide, nitride, oxide or phosphide of it, in K", "methods_and_checks": ["Our own mean-field simulations of thermal ALD on one face of the film, every 25 °C from 50 to 650 °C, with rate constants from plane-wave DFT: rev-vdW-DF2's structures and vibrations, and each functional's single points. Doses are 10 Pa of the precursor for 2 s and 100 Pa of each co-reactant for 10 s. optB88-vdW is close kin to rev-vdW-DF2, and RPBE has no dispersion, which can give a molecule a false barrier to landing. The model has only the film's own surface and buries free carbon only where a quantity says so, so it can miss the decomposition that ends a real window. It assumes that by-products never return, so that an uphill cycle can run, that a dose of Si or B limits itself, and that just one layer of a compound film can react in a cycle, and mixes freely. It also assumes that H and a co-reactant's own species don't crowd the precursor's, though in DFT's layers they do. Many windows rest on that, so a note gives rev-vdW-DF2's value with shared crowding where it differs. Each cycle has its own list of steps, whose choice can change a carbon-bearing precursor's growth hundreds of times, and decide whether there is any. A full layer can jam, since a step's products need their whole size in it, which can give a false lack of growth. Growth can be very sensitive to those sizes: making one residue 7% smaller cut one cycle's a hundredfold, and giving fragments that differ only in H their own sizes, in place of one, moved some onsets by over 200 K, in several functionals alike. Growth counts as the film's where it's near its composition, the precursor doesn't go on depositing with its residues, and no one foreign solid stays favoured, with over one atom a nm² of its foreign elements on the face, through all the doses (in unlimited growth, the precursor's) of the last cycle, or of most of the last ones where they swing. One usually is after some dose, so a real film may be impure. Growth doesn't count as self-limited where a longer dose of the precursor, or of a co-reactant with Al or Zn, was found to raise the deposit steeply, to several layers. All four functionals put every checked deposition from a halide, a carbonyl or RuO4 too far uphill, by about half of its enthalpy's mean size, so a lack of growth, or etching, may be false even where they agree. This model missed our pass mark against published processes (70% of each outcome right, and temperatures within 50 K, better than guessing their median and 75% in order). So did an earlier version, whose cases guided its changes. It ran at its own doses, on flat faces, and is fitted to no case, but wasn't built blind to any. Growth counted, self-limited or not, at any temperature that the paper tried, unless one foreign solid stayed favoured. The figures are rev-vdW-DF2's. Its new cases are too few for a pass. Of 6 processes that grew the metal, it grew it in 3, but all of those are just old cases with one more dose. In 6 that grew an oxide or a nitride, it grew no metal, but nothing else either. For 7 precursors, its temperatures of decomposition were a mean 219 K from the published ones (42% of the absolute temperature; +162 K with its sign), or 120 K (23%; +40 K) if their carbon can become graphite, against 85 K for guessing their median. Many of the published ones are only upper bounds, and one is disputed. On the old cases, which are no test of the changes, it grew the metal in 19 of the 24 that did (RPBE in 4, and rev-vdW-DF2 in 2 if every adsorbate crowds every other), and wrongly in 3 of the 11 that didn't. It was off by 78 K (16%; +58 K) in 18 lowest reported temperatures of growth, against 47 K for guessing, and by 267 K (50%; +255 K) in 8 of decomposition, or 126 K (24%; +37 K) with graphite, against 86 K. Temperatures outside 50 to 650 °C count as those ends, and without graphite 9 of the 15 precursors didn't decompose below 650 °C. Most of the processes that grew the metal burn the ligands of Ru, Rh or Ir, and none confirms the model's growth from a chloride, or of a silicide or an aluminide. The model also missed our pass mark on published processes for Co, Cu, Ni, Pt, W and four nitrides, with no silicide or aluminide among them. They were listed beforehand, but the model was then changed after runs on closely related cycles, and a few weren't calculated. In rev-vdW-DF2 it grew the metal in 13 of 15 that did (7 if every adsorbate crowds every other, and 4 in RPBE), though two of those were only a Cu precursor's own decomposition. The count stayed at 13 until more of nitrogen's steps were added, which made it 14, but that came after these results had been seen, so the gain is no test. It grew the metal in just 2 of 12 more that had been set aside as poorer tests. It grew a conducting nitride in 2 of 10 that did, and only from 450 °C. Of 28 that gave an oxide, another nitride or nothing, it wrongly grew the conductor in 11 (4 with that crowding), and nothing in 14. With O₂ or O₃ as the only co-reactant, all 12 processes of Co, Cu, Ni and W really gave oxides, but it gave the metal in 7. It was off by a mean 122 K (23% of the absolute temperature; +89 K with its sign) in 11 lowest reported temperatures of growth, most of all on the nitrides, against 79 K for guessing their median. In 11 temperatures of decomposition, many only bounds and none on Cu or Ni, it was off by 264 K (51%; +264 K), or 135 K (26%; +84 K) with graphite, against 66 K. Those figures count as 650 °C the 2 that didn't grow below that, and the 7 that didn't decompose (1 with graphite)."], "members": [{"member": "Rh(111)", "note": "The precursor's carbon has no sink in the model's main runs, so any that stays shuts the face, and limits the growth by assumption. A lack of deposition by the precursor alone, or a window's upper end, is therefore no sign that it's stable. In the other limit, if its carbon can also become graphite with no barrier, which may be too easy, the precursor alone first goes on depositing at 250 °C in rev-vdW-DF2. Only bare C atoms and chains become graphite, so any other fragments can jam the face, and delay that by over 100 K. RhCl3 (which is assumed to be as volatile as RhI3) leaves as fast as its vapour pressure in the model allows at 475 to 650 °C in rev-vdW-DF2; 550 to 650 °C in r²SCAN+rVV10; 525 to 650 °C in optB88-vdW. That rate is an upper bound, and the pressure can be several powers of ten off, so any etching, onset or end of growth there is unsure.", "rev-vdW-DF2": 523.0, "r²SCAN+rVV10": 573.0, "optB88-vdW": 523.0, "RPBE": 423.0}, {"member": "RhAl(110)", "note": "Any metal from the precursor by itself grows at this compound face's rates, though it would soon cover the face, so such growth may be false. The precursor's carbon has no sink in the model's main runs, so any that stays shuts the face, and limits the growth by assumption. A lack of deposition by the precursor alone, or a window's upper end, is therefore no sign that it's stable. In the other limit, if its carbon can also become graphite with no barrier, which may be too easy, the precursor alone first goes on depositing at 250 °C in rev-vdW-DF2. Only bare C atoms and chains become graphite, so any other fragments can jam the face, and delay that by over 100 K. RhCl3 (which is assumed to be as volatile as RhI3) leaves as fast as its vapour pressure in the model allows at 475 to 575 °C in rev-vdW-DF2; 550 to 650 °C in r²SCAN+rVV10; 525 to 600 °C in optB88-vdW. That rate is an upper bound, and the pressure can be several powers of ten off, so any etching, onset or end of growth there is unsure.", "rev-vdW-DF2": 523.0, "r²SCAN+rVV10": 573.0, "optB88-vdW": 548.0, "RPBE": 498.0}], "agreement": {"margin": 25.0, "all methods but RPBE": {"on_each_member's_sign": {"agree": 2, "disagree": 0}, "on_each_pair's_order": {"agree": 0, "disagree": 0, "too_close_to_tell": 1}}, "all methods": {"on_each_member's_sign": {"agree": 2, "disagree": 0}, "on_each_pair's_order": {"agree": 0, "disagree": 0, "too_close_to_tell": 1}}, "r²SCAN+rVV10 against rev-vdW-DF2": {"on_each_member's_sign": {"agree": 2, "disagree": 0}, "on_each_pair's_order": {"agree": 0, "disagree": 0, "too_close_to_tell": 1}, "mean_difference": 50.0, "mean_absolute_difference_as_percent_of_the_mean_size": 9.6, "mean_absolute_difference_in_changes_between_members_as_percent_of_their_mean_size": null}, "optB88-vdW against rev-vdW-DF2": {"on_each_member's_sign": {"agree": 2, "disagree": 0}, "on_each_pair's_order": {"agree": 0, "disagree": 0, "too_close_to_tell": 1}, "mean_difference": 12.5, "mean_absolute_difference_as_percent_of_the_mean_size": 2.4, "mean_absolute_difference_in_changes_between_members_as_percent_of_their_mean_size": null}, "RPBE against rev-vdW-DF2": {"on_each_member's_sign": {"agree": 2, "disagree": 0}, "on_each_pair's_order": {"agree": 0, "disagree": 0, "too_close_to_tell": 1}, "mean_difference": -62.5, "mean_absolute_difference_as_percent_of_the_mean_size": 12.0, "mean_absolute_difference_in_changes_between_members_as_percent_of_their_mean_size": null}}}, {"quantity": "the lowest temperature at which the precursor by itself goes on depositing if its carbon can also become graphite with no barrier, in K", "methods_and_checks": ["Our own mean-field simulations of thermal ALD on one face of the film, every 25 °C from 50 to 650 °C, with rate constants from plane-wave DFT: rev-vdW-DF2's structures and vibrations, and each functional's single points. Doses are 10 Pa of the precursor for 2 s and 100 Pa of each co-reactant for 10 s. optB88-vdW is close kin to rev-vdW-DF2, and RPBE has no dispersion, which can give a molecule a false barrier to landing. The model has only the film's own surface and buries free carbon only where a quantity says so, so it can miss the decomposition that ends a real window. It assumes that by-products never return, so that an uphill cycle can run, that a dose of Si or B limits itself, and that just one layer of a compound film can react in a cycle, and mixes freely. It also assumes that H and a co-reactant's own species don't crowd the precursor's, though in DFT's layers they do. Many windows rest on that, so a note gives rev-vdW-DF2's value with shared crowding where it differs. Each cycle has its own list of steps, whose choice can change a carbon-bearing precursor's growth hundreds of times, and decide whether there is any. A full layer can jam, since a step's products need their whole size in it, which can give a false lack of growth. Growth can be very sensitive to those sizes: making one residue 7% smaller cut one cycle's a hundredfold, and giving fragments that differ only in H their own sizes, in place of one, moved some onsets by over 200 K, in several functionals alike. Growth counts as the film's where it's near its composition, the precursor doesn't go on depositing with its residues, and no one foreign solid stays favoured, with over one atom a nm² of its foreign elements on the face, through all the doses (in unlimited growth, the precursor's) of the last cycle, or of most of the last ones where they swing. One usually is after some dose, so a real film may be impure. Growth doesn't count as self-limited where a longer dose of the precursor, or of a co-reactant with Al or Zn, was found to raise the deposit steeply, to several layers. All four functionals put every checked deposition from a halide, a carbonyl or RuO4 too far uphill, by about half of its enthalpy's mean size, so a lack of growth, or etching, may be false even where they agree. This model missed our pass mark against published processes (70% of each outcome right, and temperatures within 50 K, better than guessing their median and 75% in order). So did an earlier version, whose cases guided its changes. It ran at its own doses, on flat faces, and is fitted to no case, but wasn't built blind to any. Growth counted, self-limited or not, at any temperature that the paper tried, unless one foreign solid stayed favoured. The figures are rev-vdW-DF2's. Its new cases are too few for a pass. Of 6 processes that grew the metal, it grew it in 3, but all of those are just old cases with one more dose. In 6 that grew an oxide or a nitride, it grew no metal, but nothing else either. For 7 precursors, its temperatures of decomposition were a mean 219 K from the published ones (42% of the absolute temperature; +162 K with its sign), or 120 K (23%; +40 K) if their carbon can become graphite, against 85 K for guessing their median. Many of the published ones are only upper bounds, and one is disputed. On the old cases, which are no test of the changes, it grew the metal in 19 of the 24 that did (RPBE in 4, and rev-vdW-DF2 in 2 if every adsorbate crowds every other), and wrongly in 3 of the 11 that didn't. It was off by 78 K (16%; +58 K) in 18 lowest reported temperatures of growth, against 47 K for guessing, and by 267 K (50%; +255 K) in 8 of decomposition, or 126 K (24%; +37 K) with graphite, against 86 K. Temperatures outside 50 to 650 °C count as those ends, and without graphite 9 of the 15 precursors didn't decompose below 650 °C. Most of the processes that grew the metal burn the ligands of Ru, Rh or Ir, and none confirms the model's growth from a chloride, or of a silicide or an aluminide. The model also missed our pass mark on published processes for Co, Cu, Ni, Pt, W and four nitrides, with no silicide or aluminide among them. They were listed beforehand, but the model was then changed after runs on closely related cycles, and a few weren't calculated. In rev-vdW-DF2 it grew the metal in 13 of 15 that did (7 if every adsorbate crowds every other, and 4 in RPBE), though two of those were only a Cu precursor's own decomposition. The count stayed at 13 until more of nitrogen's steps were added, which made it 14, but that came after these results had been seen, so the gain is no test. It grew the metal in just 2 of 12 more that had been set aside as poorer tests. It grew a conducting nitride in 2 of 10 that did, and only from 450 °C. Of 28 that gave an oxide, another nitride or nothing, it wrongly grew the conductor in 11 (4 with that crowding), and nothing in 14. With O₂ or O₃ as the only co-reactant, all 12 processes of Co, Cu, Ni and W really gave oxides, but it gave the metal in 7. It was off by a mean 122 K (23% of the absolute temperature; +89 K with its sign) in 11 lowest reported temperatures of growth, most of all on the nitrides, against 79 K for guessing their median. In 11 temperatures of decomposition, many only bounds and none on Cu or Ni, it was off by 264 K (51%; +264 K), or 135 K (26%; +84 K) with graphite, against 66 K. Those figures count as 650 °C the 2 that didn't grow below that, and the 7 that didn't decompose (1 with graphite)."], "members": [{"member": "Rh(111)", "note": "The precursor's carbon has no sink in the model's main runs, so any that stays shuts the face, and limits the growth by assumption. A lack of deposition by the precursor alone, or a window's upper end, is therefore no sign that it's stable. In the other limit, if its carbon can also become graphite with no barrier, which may be too easy, the precursor alone first goes on depositing at 250 °C in rev-vdW-DF2. Only bare C atoms and chains become graphite, so any other fragments can jam the face, and delay that by over 100 K. RhCl3 (which is assumed to be as volatile as RhI3) leaves as fast as its vapour pressure in the model allows at 475 to 650 °C in rev-vdW-DF2; 550 to 650 °C in r²SCAN+rVV10; 525 to 650 °C in optB88-vdW. That rate is an upper bound, and the pressure can be several powers of ten off, so any etching, onset or end of growth there is unsure.", "rev-vdW-DF2": 523.0, "r²SCAN+rVV10": 573.0, "optB88-vdW": 523.0, "RPBE": 423.0}, {"member": "RhAl(110)", "note": "Any metal from the precursor by itself grows at this compound face's rates, though it would soon cover the face, so such growth may be false. The precursor's carbon has no sink in the model's main runs, so any that stays shuts the face, and limits the growth by assumption. A lack of deposition by the precursor alone, or a window's upper end, is therefore no sign that it's stable. In the other limit, if its carbon can also become graphite with no barrier, which may be too easy, the precursor alone first goes on depositing at 250 °C in rev-vdW-DF2. Only bare C atoms and chains become graphite, so any other fragments can jam the face, and delay that by over 100 K. RhCl3 (which is assumed to be as volatile as RhI3) leaves as fast as its vapour pressure in the model allows at 475 to 575 °C in rev-vdW-DF2; 550 to 650 °C in r²SCAN+rVV10; 525 to 600 °C in optB88-vdW. That rate is an upper bound, and the pressure can be several powers of ten off, so any etching, onset or end of growth there is unsure.", "rev-vdW-DF2": 523.0, "r²SCAN+rVV10": 573.0, "optB88-vdW": 548.0, "RPBE": 498.0}], "agreement": {"margin": 25.0, "all methods but RPBE": {"on_each_member's_sign": {"agree": 2, "disagree": 0}, "on_each_pair's_order": {"agree": 0, "disagree": 0, "too_close_to_tell": 1}}, "all methods": {"on_each_member's_sign": {"agree": 2, "disagree": 0}, "on_each_pair's_order": {"agree": 0, "disagree": 0, "too_close_to_tell": 1}}, "r²SCAN+rVV10 against rev-vdW-DF2": {"on_each_member's_sign": {"agree": 2, "disagree": 0}, "on_each_pair's_order": {"agree": 0, "disagree": 0, "too_close_to_tell": 1}, "mean_difference": 50.0, "mean_absolute_difference_as_percent_of_the_mean_size": 9.6, "mean_absolute_difference_in_changes_between_members_as_percent_of_their_mean_size": null}, "optB88-vdW against rev-vdW-DF2": {"on_each_member's_sign": {"agree": 2, "disagree": 0}, "on_each_pair's_order": {"agree": 0, "disagree": 0, "too_close_to_tell": 1}, "mean_difference": 12.5, "mean_absolute_difference_as_percent_of_the_mean_size": 2.4, "mean_absolute_difference_in_changes_between_members_as_percent_of_their_mean_size": null}, "RPBE against rev-vdW-DF2": {"on_each_member's_sign": {"agree": 2, "disagree": 0}, "on_each_pair's_order": {"agree": 0, "disagree": 0, "too_close_to_tell": 1}, "mean_difference": -62.5, "mean_absolute_difference_as_percent_of_the_mean_size": 12.0, "mean_absolute_difference_in_changes_between_members_as_percent_of_their_mean_size": null}}}, {"quantity": "the width of the film's window of self-limited growth up to 400 °C, in K (25 for each temperature in it)", "methods_and_checks": ["Our own mean-field simulations of thermal ALD on one face of the film, every 25 °C from 50 to 650 °C, with rate constants from plane-wave DFT: rev-vdW-DF2's structures and vibrations, and each functional's single points. Doses are 10 Pa of the precursor for 2 s and 100 Pa of each co-reactant for 10 s. optB88-vdW is close kin to rev-vdW-DF2, and RPBE has no dispersion, which can give a molecule a false barrier to landing. The model has only the film's own surface and buries free carbon only where a quantity says so, so it can miss the decomposition that ends a real window. It assumes that by-products never return, so that an uphill cycle can run, that a dose of Si or B limits itself, and that just one layer of a compound film can react in a cycle, and mixes freely. It also assumes that H and a co-reactant's own species don't crowd the precursor's, though in DFT's layers they do. Many windows rest on that, so a note gives rev-vdW-DF2's value with shared crowding where it differs. Each cycle has its own list of steps, whose choice can change a carbon-bearing precursor's growth hundreds of times, and decide whether there is any. A full layer can jam, since a step's products need their whole size in it, which can give a false lack of growth. Growth can be very sensitive to those sizes: making one residue 7% smaller cut one cycle's a hundredfold, and giving fragments that differ only in H their own sizes, in place of one, moved some onsets by over 200 K, in several functionals alike. Growth counts as the film's where it's near its composition, the precursor doesn't go on depositing with its residues, and no one foreign solid stays favoured, with over one atom a nm² of its foreign elements on the face, through all the doses (in unlimited growth, the precursor's) of the last cycle, or of most of the last ones where they swing. One usually is after some dose, so a real film may be impure. Growth doesn't count as self-limited where a longer dose of the precursor, or of a co-reactant with Al or Zn, was found to raise the deposit steeply, to several layers. All four functionals put every checked deposition from a halide, a carbonyl or RuO4 too far uphill, by about half of its enthalpy's mean size, so a lack of growth, or etching, may be false even where they agree. This model missed our pass mark against published processes (70% of each outcome right, and temperatures within 50 K, better than guessing their median and 75% in order). So did an earlier version, whose cases guided its changes. It ran at its own doses, on flat faces, and is fitted to no case, but wasn't built blind to any. Growth counted, self-limited or not, at any temperature that the paper tried, unless one foreign solid stayed favoured. The figures are rev-vdW-DF2's. Its new cases are too few for a pass. Of 6 processes that grew the metal, it grew it in 3, but all of those are just old cases with one more dose. In 6 that grew an oxide or a nitride, it grew no metal, but nothing else either. For 7 precursors, its temperatures of decomposition were a mean 219 K from the published ones (42% of the absolute temperature; +162 K with its sign), or 120 K (23%; +40 K) if their carbon can become graphite, against 85 K for guessing their median. Many of the published ones are only upper bounds, and one is disputed. On the old cases, which are no test of the changes, it grew the metal in 19 of the 24 that did (RPBE in 4, and rev-vdW-DF2 in 2 if every adsorbate crowds every other), and wrongly in 3 of the 11 that didn't. It was off by 78 K (16%; +58 K) in 18 lowest reported temperatures of growth, against 47 K for guessing, and by 267 K (50%; +255 K) in 8 of decomposition, or 126 K (24%; +37 K) with graphite, against 86 K. Temperatures outside 50 to 650 °C count as those ends, and without graphite 9 of the 15 precursors didn't decompose below 650 °C. Most of the processes that grew the metal burn the ligands of Ru, Rh or Ir, and none confirms the model's growth from a chloride, or of a silicide or an aluminide. The model also missed our pass mark on published processes for Co, Cu, Ni, Pt, W and four nitrides, with no silicide or aluminide among them. They were listed beforehand, but the model was then changed after runs on closely related cycles, and a few weren't calculated. In rev-vdW-DF2 it grew the metal in 13 of 15 that did (7 if every adsorbate crowds every other, and 4 in RPBE), though two of those were only a Cu precursor's own decomposition. The count stayed at 13 until more of nitrogen's steps were added, which made it 14, but that came after these results had been seen, so the gain is no test. It grew the metal in just 2 of 12 more that had been set aside as poorer tests. It grew a conducting nitride in 2 of 10 that did, and only from 450 °C. Of 28 that gave an oxide, another nitride or nothing, it wrongly grew the conductor in 11 (4 with that crowding), and nothing in 14. With O₂ or O₃ as the only co-reactant, all 12 processes of Co, Cu, Ni and W really gave oxides, but it gave the metal in 7. It was off by a mean 122 K (23% of the absolute temperature; +89 K with its sign) in 11 lowest reported temperatures of growth, most of all on the nitrides, against 79 K for guessing their median. In 11 temperatures of decomposition, many only bounds and none on Cu or Ni, it was off by 264 K (51%; +264 K), or 135 K (26%; +84 K) with graphite, against 66 K. Those figures count as 650 °C the 2 that didn't grow below that, and the 7 that didn't decompose (1 with graphite)."], "members": [{"member": "Rh(111)", "note": "The precursor's carbon has no sink in the model's main runs, so any that stays shuts the face, and limits the growth by assumption. A lack of deposition by the precursor alone, or a window's upper end, is therefore no sign that it's stable. In the other limit, if its carbon can also become graphite with no barrier, which may be too easy, the precursor alone first goes on depositing at 250 °C in rev-vdW-DF2. Only bare C atoms and chains become graphite, so any other fragments can jam the face, and delay that by over 100 K. AlCl or RhCl3 (which is assumed to be as volatile as RhI3) leaves as fast as its vapour pressure in the model allows at 175 to 225 and 475 to 650 °C in rev-vdW-DF2; 275 to 375 and 550 to 650 °C in r²SCAN+rVV10; 150 to 225 and 525 to 650 °C in optB88-vdW. That rate is an upper bound, and the pressure can be several powers of ten off, so any etching, onset or end of growth there is unsure. At 175 to 200 °C in rev-vdW-DF2; 300 to 325 °C in r²SCAN+rVV10; 175 °C in optB88-vdW the cycles don't settle, but swing, and their mean is given. Such swings need the model's uniform layer, and may not be real. Near or below the simulated amounts of AlCl*, DFT's layers rebuild the face or react, so their saturation is unsure, and a real face may go on reacting.", "rev-vdW-DF2": 0.0, "r²SCAN+rVV10": 0.0, "optB88-vdW": 0.0, "RPBE": 0.0}, {"member": "RhAl(110)", "note": "Any metal from the precursor by itself grows at this compound face's rates, though it would soon cover the face, so such growth may be false. The precursor's carbon has no sink in the model's main runs, so any that stays shuts the face, and limits the growth by assumption. A lack of deposition by the precursor alone, or a window's upper end, is therefore no sign that it's stable. In the other limit, if its carbon can also become graphite with no barrier, which may be too easy, the precursor alone first goes on depositing at 250 °C in rev-vdW-DF2. Only bare C atoms and chains become graphite, so any other fragments can jam the face, and delay that by over 100 K. AlCl3 or RhCl3 (which is assumed to be as volatile as RhI3) leaves as fast as its vapour pressure in the model allows at 475 to 575 °C in rev-vdW-DF2; 550 to 650 °C in r²SCAN+rVV10; 50 and 525 to 600 °C in optB88-vdW. That rate is an upper bound, and the pressure can be several powers of ten off, so any etching, onset or end of growth there is unsure. At 50 °C in rev-vdW-DF2; 100 to 175 °C in r²SCAN+rVV10; 75 to 100 °C in optB88-vdW the cycles don't settle, but swing, and their mean is given. Such swings need the model's uniform layer, and may not be real. In rev-vdW-DF2 at 150 to 400 °C a dose converts or removes nearly all of the main solid in the one layer within reach, so with a deeper reach it might go on.", "rev-vdW-DF2": 0.0, "r²SCAN+rVV10": 0.0, "optB88-vdW": 0.0, "RPBE": 0.0}], "agreement": {"margin": 25.0, "all methods but RPBE": {"on_each_member's_sign": {"agree": 0, "disagree": 0, "too_close_to_tell": 2}, "on_each_pair's_order": {"agree": 0, "disagree": 0, "too_close_to_tell": 1}}, "all methods": {"on_each_member's_sign": {"agree": 0, "disagree": 0, "too_close_to_tell": 2}, "on_each_pair's_order": {"agree": 0, "disagree": 0, "too_close_to_tell": 1}}, "r²SCAN+rVV10 against rev-vdW-DF2": {"on_each_member's_sign": {"agree": 0, "disagree": 0, "too_close_to_tell": 2}, "on_each_pair's_order": {"agree": 0, "disagree": 0, "too_close_to_tell": 1}, "mean_difference": 0.0, "mean_absolute_difference_as_percent_of_the_mean_size": null, "mean_absolute_difference_in_changes_between_members_as_percent_of_their_mean_size": null}, "optB88-vdW against rev-vdW-DF2": {"on_each_member's_sign": {"agree": 0, "disagree": 0, "too_close_to_tell": 2}, "on_each_pair's_order": {"agree": 0, "disagree": 0, "too_close_to_tell": 1}, "mean_difference": 0.0, "mean_absolute_difference_as_percent_of_the_mean_size": null, "mean_absolute_difference_in_changes_between_members_as_percent_of_their_mean_size": null}, "RPBE against rev-vdW-DF2": {"on_each_member's_sign": {"agree": 0, "disagree": 0, "too_close_to_tell": 2}, "on_each_pair's_order": {"agree": 0, "disagree": 0, "too_close_to_tell": 1}, "mean_difference": 0.0, "mean_absolute_difference_as_percent_of_the_mean_size": null, "mean_absolute_difference_in_changes_between_members_as_percent_of_their_mean_size": null}}}]}